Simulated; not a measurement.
{"material": "C2/m ZnV₂O₆(001) on P-4m2 Ga₂AsP(100) [zincblende (110)]", "family": "junctions of semiconductors and insulators", "design": {"substrate": "Ga2AsP", "film": "ZnV2O6", "fit": 1}, "method": "One abrupt interface between two stoichiometric slabs in vacuum, at 0 K, with the film strained to the substrate. Indices are on the axes of each space group's standard setting. Each crystal was relaxed beforehand in r²SCAN+rVV10 in VASP. The learned potential PET-MAD ranked its faces and endings, and with D3 chose the arrangement, and but for magnetic metals and some other magnets set the film's thinning and inner displacements and each slab's far face, which DFT holds as they are. r²SCAN+rVV10 in our DFT code (PAW, 480 eV, dipole correction) relaxed up to 6 Å on each side of the interface, and the same atoms of each slab alone, for up to three pairs of endings. The values are those of the pair with the highest work of separation less the cost of its two cuts, which is the potential's less what the bare slabs gain in DFT. Band edges are those of the unstrained bulk crystals in HSE06, plus any spin–orbit shift from r²SCAN in VASP, lined up by the atoms' potentials in each slab's middle, and followed to the interface along any field there.", "check_against_measurements": {"summary": "The valence offsets were compared with published measurements on 103 pairs, whatever face was measured, and the conduction offsets on 40, many of them derived from measured gaps. They were 0.91 and 0.93 eV off (root mean square). Half of the valence offsets were within 0.38 eV, but 19 missed by over 1 eV, and the worst by 3.9 eV. Sorted afterwards, those with a face that is said to be made neutral by a partly filled plane, or with a warning of a field, did no better than predicting no change, and those with a gap of over 6 eV were about 1.2 eV off. The work and the dipole are unchecked. About a fifth of the library was added after this comparison: most of its magnets, ordered alloys and semimetals, every crystal of over 24 atoms, and those with Pr, Nd or a noble gas.", "properties": {"valence offset": {"bar": "missed, with a mean error in a change of 0.92 eV, against a bar of 0.35 and 1.76 for predicting no change", "least_change_taken_as_resolved": "0.95 eV"}, "conduction offset": {"bar": "missed, with a mean error in a change of 0.70 eV, against a bar of 0.35 and 1.42 for predicting no change", "least_change_taken_as_resolved": "0.95 eV"}}}, "known_limit": "Our DFT code often warns that a k-mesh, which is shifted off Γ, lacks the crystal's symmetry. For 107 bulk crystals with that warning, the HSE06 gaps were within 0.1 eV of VASP's. Its effect on the slabs is untested.", "warnings": ["Under this face, Ga₂AsP's ordered cell has planes with unlike shares of As and P, where a random alloy's are alike. So its bare levels and the values belong to this ordering and ending, and needn't be the alloy's.", "Ga₂AsP is a small ordered cell, which stands for a crystal whose mixed atoms are usually disordered. Its gap and band edges may differ from a random one's by a few tenths of an eV.", "Nothing tests how far the two crystals would react in time, or whether this interface could be grown. Other faces, endings or oxygen contents can give very different values."], "substrate": {"formula": "Ga2AsP", "space_group": "P-4m2", "lattice_lengths_A": [3.912, 3.912, 5.561], "face": "(100)", "cells_in_the_ending": 1, "outer_planes_before_relaxing": "GaP, GaAs at 2.0 Å", "on_the_relaxed_bare_face": "each element's outermost atom lies at a depth of 0.0 Å for P, 0.5 Å for Ga and 2.1 Å for As", "hse06_gap_eV": 1.76, "r2scan_rvv10_gap_without_spin_orbit_coupling_eV": 1.45, "spin_orbit_coupling_included": true, "bare_ionisation_energy_eV": 5.4, "bare_electron_affinity_eV": 3.64}, "film": {"formula": "ZnV2O6", "space_group": "C2/m", "lattice_lengths_A": [9.21, 3.495, 6.505], "face": "(001)", "cells_in_the_ending": 1, "outer_planes_before_relaxing": "O, V at 0.5 Å, O at 0.9 Å, O at 2.0 Å", "on_the_relaxed_bare_face": "each element's outermost atom lies at a depth of 0.0 Å for O, 0.7 Å for V and 2.8 Å for Zn", "note": "The lattice lengths are the unstrained crystal's, and the bare levels the strained film's.", "hse06_gap_eV": 3.58, "r2scan_rvv10_gap_without_spin_orbit_coupling_eV": 2.41, "spin_orbit_coupling_included": true, "bare_ionisation_energy_eV": 7.75, "bare_electron_affinity_eV": 4.17}, "fit": "4 cells of ZnV₂O₆(001) on 3 of Ga₂AsP(100), with [010] along [011], in 65.3 Å² and 216 atoms; the film is strained by +4.2% and −2.8% in the plane and +0.7% along its normal", "values": {"valence_offset_eV": -2.28, "conduction_offset_eV": -0.46, "work_of_separation_J_per_m2": 0.54, "shortest_distance_across_A": 1.95, "interface_dipole_eV": 0.07, "alignment": "staggered (type II), with the lower conduction edge in ZnV₂O₆ and the higher valence edge in Ga₂AsP"}, "standard_errors": {}, "definitions": {"valence_offset_eV": "The film's valence edge less the substrate's.", "conduction_offset_eV": "The film's conduction edge less the substrate's.", "work_of_separation_J_per_m2": "The energy to part the interface into two relaxed slabs, with the film still strained.", "shortest_distance_across_A": "The shortest distance between an atom of the substrate and one of the film.", "interface_dipole_eV": "How far joining raises the film's levels against the substrate's, from where a common vacuum level puts them."}, "search": ["the learned potential PET-MAD, with D3's dispersion, relaxed 32 placings of 2 pairs of endings, and has a work of separation of 0.51 J/m² for this one", "Ga₂AsP ends, before relaxing and in one cell of its face, in GaP, GaAs at 2.0 Å", "ZnV₂O₆ ends, before relaxing and in one cell of its face, in O, V at 0.5 Å, O at 0.9 Å, O at 2.0 Å", "Ga₂AsP's indices are on its ordered cell's axes, and its (100) is the (110) face of its parent zincblende"], "other_endings": ["in the same DFT with Ga₂AsP ending in GaAs, GaP at 2.0 Å, which ranks 0.15 J/m² behind: valence offset −2.16 eV, conduction offset −0.34 eV, dipole +0.21 eV and work of separation 0.38 J/m², with a bare ionisation energy of 5.38 eV for Ga₂AsP and O–Ga nearest across (its joined cell's furthest atom, of O, moved 0.69 Å)"], "bonding": "shortest distance across 1.95 Å (O–Ga, the film's atom first); contacts within 1.17 times their covalent radii and 0.7 Å of both atoms' shortest: O–Ga 3.1 per nm² at 1.95–2.03 Å, V–P 3.1 per nm² at 2.53–2.65 Å", "structure": {"cell_A": [[3.912, 5.561, 0.0], [-7.824, 5.561, 0.0], [0.0, 0.0, 60.48]], "symbols": "Ga As Ga P Ga As Ga P Ga As Ga P Ga As Ga P Ga As Ga P Ga As Ga P Ga As Ga P Ga As Ga P Ga As Ga P Ga As Ga P Ga As Ga P Ga As Ga P Ga As Ga P Ga As Ga P Ga As Ga P Ga As Ga P Ga As Ga P Ga As Ga P O V O O Zn O O V O O V O O Zn O O V O O V O O Zn O O V O O V O O Zn O O V O O V O O Zn O O V O O V O O Zn O O V O O V O O Zn O O V O O V O O Zn O O V O O V O O Zn O O V O O V O O Zn O O V O O V O O Zn O O V O O V O O Zn O O V O O V O O Zn O O V O O V O O Zn O O V O O V O O Zn O O V O O V O O Zn O O V O", "substrate_atoms": 72, "positions_from_the_learned_potential_A": [[-5.87, 4.55, 7.24], [-3.91, 5.73, 6.5], [-3.91, 7.0, 8.62], [-1.95, 8.34, 8.77], [-1.95, 9.71, 10.72], [-3.91, 5.6, 10.66], [-3.91, 7.0, 12.65], [-1.96, 8.34, 12.65], [-1.96, 9.68, 14.6], [-3.91, 5.56, 14.6], [-3.91, 7.0, 16.56], [-1.96, 8.34, 16.56], [-1.96, 9.68, 18.52], [-3.91, 5.56, 18.52], [-3.91, 7.0, 20.47], [-1.96, 8.34, 20.47], [-1.96, 9.68, 22.43], [-3.91, 5.56, 22.43], [-3.92, 7.01, 24.38], [-1.97, 8.35, 24.38], [-2.0, 9.76, 26.31], [-3.93, 5.54, 26.3], [-3.91, 7.02, 28.19], [-1.98, 8.28, 28.11], [1.96, 4.55, 7.24], [0.0, 0.17, 6.5], [0.01, 1.43, 8.62], [-5.86, 8.34, 8.77], [1.96, 4.15, 10.72], [0.0, 0.04, 10.66], [0.0, 1.44, 12.65], [-5.87, 8.34, 12.65], [1.96, 4.12, 14.6], [0.0, 0.0, 14.6], [0.0, 1.44, 16.56], [-5.87, 8.34, 16.56], [1.96, 4.12, 18.52], [0.0, 0.0, 18.52], [0.0, 1.44, 20.47], [-5.87, 8.34, 20.47], [1.96, 4.12, 22.43], [0.0, 0.0, 22.43], [-0.0, 1.42, 24.43], [1.96, 2.79, 24.38], [2.02, 4.1, 26.37], [-0.03, 0.05, 26.45], [-0.06, 1.78, 28.24], [1.99, 2.84, 28.32], [-1.96, 4.55, 7.24], [0.0, 5.73, 6.5], [0.01, 7.0, 8.62], [-1.95, 2.78, 8.77], [-1.95, 4.15, 10.72], [0.0, 5.6, 10.66], [0.0, 7.0, 12.65], [-1.96, 2.78, 12.65], [-1.96, 4.12, 14.6], [0.0, 5.56, 14.6], [0.0, 7.0, 16.56], [-1.96, 2.78, 16.56], [-1.96, 4.12, 18.52], [0.0, 5.56, 18.52], [0.0, 7.0, 20.47], [-1.96, 2.78, 20.47], [-1.96, 4.12, 22.43], [0.0, 5.56, 22.43], [-0.01, 6.99, 24.38], [-1.96, 2.77, 24.35], [-2.0, 4.08, 26.31], [0.01, 5.45, 26.29], [0.07, 7.27, 27.8], [-2.06, 3.0, 28.36], [-1.21, 7.38, 53.98], [-2.01, 5.86, 53.29], [-3.68, 9.15, 52.75], [-2.82, 6.44, 51.94], [-2.73, 8.46, 51.17], [-4.69, 7.77, 50.46], [-1.84, 7.84, 49.51], [-0.53, 6.9, 49.06], [-1.31, 5.37, 48.45], [-3.97, 7.28, 47.79], [-2.78, 8.52, 47.19], [-1.48, 7.55, 46.78], [-3.48, 9.06, 45.76], [-0.59, 6.95, 45.1], [-2.58, 6.23, 44.45], [-4.58, 7.75, 43.44], [-3.28, 6.77, 43.02], [-2.1, 8.02, 42.42], [-1.82, 5.75, 41.76], [-0.64, 7.0, 41.16], [-4.22, 7.41, 40.74], [-1.33, 7.53, 39.73], [-3.33, 6.81, 39.07], [-3.37, 8.88, 38.41], [-2.44, 6.22, 37.4], [-4.07, 9.42, 36.98], [-4.84, 7.88, 36.38], [-2.58, 8.37, 35.75], [-3.37, 6.86, 35.1], [-2.06, 5.97, 34.62], [-4.1, 7.44, 33.7], [-4.12, 9.42, 33.06], [-1.34, 7.08, 31.77], [-3.28, 8.9, 31.3], [-2.05, 8.05, 30.64], [-3.19, 6.42, 29.88], [1.72, 3.21, 53.98], [0.93, 1.69, 53.29], [-0.74, 4.97, 52.75], [0.11, 2.27, 51.94], [0.21, 4.29, 51.17], [-1.76, 3.6, 50.46], [1.09, 3.67, 49.51], [-5.42, 8.29, 49.06], [-6.2, 6.76, 48.45], [-1.03, 3.11, 47.79], [0.15, 4.35, 47.19], [1.45, 3.38, 46.78], [-0.54, 4.89, 45.76], [-5.48, 8.34, 45.1], [0.35, 2.06, 44.45], [-1.65, 3.57, 43.44], [-0.35, 2.6, 43.02], [0.84, 3.85, 42.42], [-6.71, 7.14, 41.76], [-5.53, 8.39, 41.16], [-1.29, 3.24, 40.74], [1.6, 3.36, 39.73], [-0.4, 2.64, 39.07], [-0.44, 4.71, 38.41], [0.5, 2.05, 37.4], [-1.13, 5.25, 36.98], [-1.91, 3.71, 36.38], [0.34, 4.21, 35.8], [-0.44, 2.72, 35.14], [0.89, 1.78, 34.74], [-1.04, 3.33, 33.7], [-1.08, 5.37, 32.87], [1.8, 3.07, 32.11], [-0.26, 4.43, 31.1], [1.11, 3.63, 30.7], [0.15, 1.82, 30.2], [-3.17, 4.6, 53.98], [-3.96, 3.08, 53.29], [-5.63, 6.36, 52.75], [-4.78, 3.66, 51.94], [-4.68, 5.68, 51.17], [-6.65, 4.99, 50.46], [-3.8, 5.06, 49.51], [-2.48, 4.12, 49.06], [-3.27, 2.59, 48.45], [-5.92, 4.5, 47.79], [-4.74, 5.74, 47.19], [-3.44, 4.77, 46.78], [-5.43, 6.28, 45.76], [-2.55, 4.17, 45.1], [-4.54, 3.45, 44.45], [-6.54, 4.96, 43.44], [-5.24, 3.99, 43.02], [-4.05, 5.24, 42.42], [-3.78, 2.97, 41.76], [-2.59, 4.21, 41.16], [-6.18, 4.63, 40.74], [-3.29, 4.75, 39.73], [-5.29, 4.03, 39.07], [-5.33, 6.1, 38.41], [-4.39, 3.44, 37.4], [-6.02, 6.64, 36.98], [-6.8, 5.1, 36.38], [-4.55, 5.6, 35.67], [-5.35, 4.06, 35.12], [-4.03, 3.12, 34.62], [-6.11, 4.54, 33.72], [-6.14, 6.7, 33.12], [-2.95, 4.74, 32.27], [-5.29, 6.01, 31.55], [-3.98, 5.2, 31.0], [-4.62, 3.73, 30.38], [-0.24, 0.43, 53.98], [2.88, 4.47, 53.29], [-2.7, 2.19, 52.75], [2.07, 5.05, 51.94], [-1.75, 1.51, 51.17], [0.2, 6.38, 50.46], [-0.87, 0.89, 49.51], [-7.37, 5.51, 49.06], [-4.25, 9.54, 48.45], [0.92, 5.89, 47.79], [-1.81, 1.57, 47.19], [-0.5, 0.6, 46.78], [-2.5, 2.11, 45.76], [-7.44, 5.56, 45.1], [2.31, 4.84, 44.45], [0.31, 6.36, 43.44], [1.61, 5.38, 43.02], [-1.12, 1.06, 42.42], [-4.75, 9.92, 41.76], [-7.48, 5.61, 41.16], [0.67, 6.02, 40.74], [-0.35, 0.58, 39.73], [1.56, 5.42, 39.07], [-2.39, 1.93, 38.41], [2.45, 4.83, 37.4], [-3.09, 2.47, 36.98], [0.05, 6.49, 36.38], [-1.66, 1.47, 35.62], [1.47, 5.45, 35.1], [2.78, 4.49, 34.7], [0.72, 5.82, 33.67], [-2.93, 2.86, 33.09], [-0.24, 0.35, 32.5], [-2.32, 1.9, 31.57], [-1.07, 0.89, 31.15], [2.19, 5.08, 30.29]], "relaxed_positions_A": [[-5.87, 4.55, 7.24], [-3.91, 5.73, 6.5], [-3.91, 7.0, 8.62], [-1.95, 8.34, 8.77], [-1.95, 9.71, 10.72], [-3.91, 5.6, 10.66], [-3.91, 7.0, 12.65], [-1.96, 8.34, 12.65], [-1.96, 9.68, 14.6], [-3.91, 5.56, 14.6], [-3.91, 7.0, 16.56], [-1.96, 8.34, 16.56], [-1.96, 9.68, 18.52], [-3.91, 5.56, 18.52], [-3.91, 7.0, 20.47], [-1.96, 8.34, 20.47], [-1.96, 9.68, 22.43], [-3.91, 5.56, 22.43], [-3.92, 7.01, 24.38], [-1.97, 8.35, 24.38], [-2.0, 9.76, 26.3], [-3.94, 5.54, 26.31], [-3.89, 7.03, 28.19], [-1.96, 8.28, 28.12], [1.96, 4.55, 7.24], [0.0, 0.17, 6.5], [0.01, 1.43, 8.62], [-5.86, 8.34, 8.77], [1.96, 4.15, 10.72], [0.0, 0.04, 10.66], [0.0, 1.44, 12.65], [-5.87, 8.34, 12.65], [1.96, 4.12, 14.6], [0.0, 0.0, 14.6], [0.0, 1.44, 16.56], [-5.87, 8.34, 16.56], [1.96, 4.12, 18.52], [0.0, 0.0, 18.52], [0.0, 1.44, 20.47], [-5.87, 8.34, 20.47], [1.96, 4.12, 22.43], [0.0, 0.0, 22.43], [0.0, 1.43, 24.42], [1.96, 2.78, 24.39], [2.02, 4.11, 26.36], [-0.03, 0.06, 26.45], [-0.07, 1.79, 28.21], [1.99, 2.84, 28.33], [-1.96, 4.55, 7.24], [0.0, 5.73, 6.5], [0.01, 7.0, 8.62], [-1.95, 2.78, 8.77], [-1.95, 4.15, 10.72], [0.0, 5.6, 10.66], [0.0, 7.0, 12.65], [-1.96, 2.78, 12.65], [-1.96, 4.12, 14.6], [0.0, 5.56, 14.6], [0.0, 7.0, 16.56], [-1.96, 2.78, 16.56], [-1.96, 4.12, 18.52], [0.0, 5.56, 18.52], [0.0, 7.0, 20.47], [-1.96, 2.78, 20.47], [-1.96, 4.12, 22.43], [0.0, 5.56, 22.43], [-0.01, 6.99, 24.38], [-1.96, 2.77, 24.36], [-2.01, 4.08, 26.32], [0.01, 5.45, 26.3], [0.1, 7.26, 27.83], [-2.05, 3.02, 28.39], [-1.2, 7.37, 53.96], [-1.99, 5.85, 53.27], [-3.67, 9.13, 52.74], [-2.81, 6.43, 51.93], [-2.71, 8.45, 51.15], [-4.68, 7.76, 50.45], [-1.83, 7.82, 49.5], [-0.52, 6.89, 49.05], [-1.3, 5.36, 48.44], [-3.96, 7.26, 47.78], [-2.77, 8.51, 47.18], [-1.47, 7.53, 46.76], [-3.47, 9.05, 45.75], [-0.58, 6.94, 45.09], [-2.57, 6.22, 44.43], [-4.57, 7.73, 43.42], [-3.27, 6.76, 43.0], [-2.09, 8.0, 42.4], [-1.81, 5.74, 41.74], [-0.63, 6.98, 41.14], [-4.21, 7.4, 40.73], [-1.32, 7.52, 39.72], [-3.32, 6.8, 39.06], [-3.36, 8.87, 38.4], [-2.43, 6.21, 37.39], [-4.06, 9.41, 36.97], [-4.83, 7.87, 36.37], [-2.58, 8.37, 35.73], [-3.35, 6.85, 35.08], [-2.04, 5.95, 34.61], [-4.07, 7.42, 33.68], [-4.13, 9.41, 33.03], [-1.33, 7.11, 31.79], [-3.26, 8.94, 31.28], [-2.03, 8.09, 30.64], [-3.16, 6.43, 29.9], [1.73, 3.2, 53.96], [0.94, 1.68, 53.27], [-0.73, 4.96, 52.74], [0.12, 2.26, 51.93], [0.22, 4.28, 51.15], [-1.75, 3.59, 50.45], [1.1, 3.65, 49.5], [-5.41, 8.28, 49.05], [-6.19, 6.75, 48.44], [-1.02, 3.09, 47.78], [0.16, 4.34, 47.18], [1.47, 3.36, 46.76], [-0.53, 4.88, 45.75], [-5.47, 8.33, 45.09], [0.36, 2.05, 44.43], [-1.64, 3.56, 43.42], [-0.33, 2.59, 43.0], [0.85, 3.83, 42.4], [-6.7, 7.13, 41.74], [-5.52, 8.37, 41.14], [-1.28, 3.23, 40.73], [1.61, 3.35, 39.72], [-0.39, 2.63, 39.06], [-0.43, 4.69, 38.4], [0.51, 2.04, 37.39], [-1.12, 5.24, 36.97], [-1.9, 3.7, 36.37], [0.34, 4.21, 35.77], [-0.43, 2.7, 35.12], [0.9, 1.76, 34.74], [-1.04, 3.29, 33.68], [-1.07, 5.38, 32.82], [1.82, 3.09, 32.13], [-0.24, 4.44, 31.09], [1.13, 3.63, 30.71], [0.16, 1.83, 30.22], [-3.16, 4.59, 53.96], [-3.95, 3.07, 53.27], [-5.62, 6.35, 52.74], [-4.77, 3.65, 51.93], [-4.67, 5.67, 51.15], [-6.64, 4.98, 50.45], [-3.79, 5.04, 49.5], [-2.47, 4.11, 49.05], [-3.26, 2.58, 48.44], [-5.91, 4.48, 47.78], [-4.73, 5.73, 47.18], [-3.42, 4.75, 46.76], [-5.42, 6.27, 45.75], [-2.53, 4.16, 45.09], [-4.53, 3.44, 44.43], [-6.53, 4.95, 43.42], [-5.23, 3.98, 43.0], [-4.04, 5.22, 42.4], [-3.76, 2.96, 41.74], [-2.58, 4.2, 41.14], [-6.17, 4.62, 40.73], [-3.28, 4.74, 39.72], [-5.28, 4.02, 39.06], [-5.32, 6.09, 38.4], [-4.38, 3.43, 37.39], [-6.01, 6.63, 36.97], [-6.79, 5.09, 36.37], [-4.55, 5.59, 35.66], [-5.34, 4.05, 35.09], [-4.02, 3.11, 34.6], [-6.1, 4.52, 33.7], [-6.17, 6.71, 33.09], [-2.95, 4.75, 32.28], [-5.28, 6.04, 31.54], [-3.96, 5.24, 31.01], [-4.6, 3.77, 30.37], [-0.22, 0.42, 53.96], [2.9, 4.46, 53.27], [-2.69, 2.18, 52.74], [2.08, 5.04, 51.93], [-1.74, 1.5, 51.15], [0.21, 6.37, 50.45], [-0.85, 0.87, 49.5], [-7.36, 5.5, 49.05], [-4.24, 9.53, 48.44], [0.93, 5.87, 47.78], [-1.8, 1.56, 47.18], [-0.49, 0.58, 46.76], [-2.49, 2.1, 45.75], [-7.42, 5.55, 45.09], [2.32, 4.83, 44.43], [0.32, 6.34, 43.42], [1.62, 5.37, 43.0], [-1.11, 1.05, 42.4], [-4.74, 9.91, 41.74], [-7.47, 5.59, 41.14], [0.68, 6.01, 40.73], [-0.34, 0.57, 39.72], [1.57, 5.41, 39.06], [-2.38, 1.91, 38.4], [2.46, 4.82, 37.39], [-3.08, 2.45, 36.97], [0.06, 6.48, 36.37], [-1.66, 1.46, 35.62], [1.48, 5.44, 35.08], [2.8, 4.47, 34.69], [0.72, 5.81, 33.65], [-2.95, 2.86, 33.05], [-0.24, 0.35, 32.51], [-2.33, 1.89, 31.55], [-1.06, 0.9, 31.15], [2.23, 5.06, 30.3]], "largest_force_eV_per_A": 0.056}, "run_times": ["structure search with the learned potential PET-MAD and D3 (216 atoms): 484 s on 16 vCPUs (AMD EPYC).", "r²SCAN+rVV10 potentials and edges of a bulk crystal in our DFT code, 2 runs (4 to 9 atoms): 7 to 8 s each on 16 vCPUs (AMD EPYC, Intel Xeon).", "HSE06 band edges of a bulk crystal in our DFT code, 2 runs (4 to 9 atoms): 6 to 9 s each on 16 vCPUs (AMD EPYC).", "r²SCAN+rVV10 relaxation of a slab in our DFT code, 5 runs (72 to 216 atoms): 58 to 3,290 s each on 16 vCPUs (Intel Xeon).", "r²SCAN+rVV10 single point of a slab in our DFT code, 5 runs (72 to 216 atoms): 65 to 289 s each on 16 vCPUs (Intel Xeon)."]}